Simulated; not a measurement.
{"formula": "CrPS3", "space_group": "Pnma", "property": "Bader charges", "method": {"name": "r²SCAN+rVV10, with Bader's analysis of the density", "program": "our DFT code", "known_error": "In our tests on over 100 crystals, our DFT code's and VASP's mean charges of an element differed by 0.01 e in the median, and by about 0.3 e at most, in perchlorates, where our DFT code's match a calculation with all the electrons."}, "notes": ["Sites are numbered by element in the order of the structure's list, and are given only where an element's atoms differ by 0.05 e or more.", "A Bader charge is not an oxidation state: in a salt it's usually smaller, and in an alloy it also counts how the atoms share the space.", "Our own script averages the atoms' charges, and gives any maximum of the density on a bond between two like atoms of a non-metal or metalloid to those atoms.", "The remaining notes are on the crystal's structure and ground state.", "Without a U, the gap in r²SCAN+rVV10 of a compound with moments on an open d shell can be several times too narrow.", "r²SCAN+rVV10 can choose the wrong magnetic order, or give one to a crystal that really has none."], "caution": "The crystal's structure or ground state is in some doubt; see the notes after the results.", "structure": {"cell": {"a": 8.845, "b": 3.36, "c": 13.14}, "sites": [["Cr", "4c", 0.1365, 0.25, 0.0461], ["P", "4c", 0.0752, 0.25, 0.6438], ["S", "4c", 0.0183, 0.25, 0.8876], ["S", "4c", 0.1757, 0.25, 0.4965], ["S", "4c", 0.2831, 0.25, 0.2049]], "relaxed_in": "r²SCAN+rVV10", "starting_structure": "a guess, made by putting other elements into another crystal's structure, and relaxing or resizing it with learned potentials"}, "values": {"mean_charges_e": {"Cr": 1.38, "P": 0.81, "S": -0.73}, "charges_of_unlike_sites_e": {"S1": -0.91, "S2": -0.76, "S3": -0.53}, "mean_basin_volumes_Å3": {"Cr": 9.3, "P": 18.2, "S": 23.4}}, "ground_state": {"method": "r²SCAN+rVV10", "program": "our DFT code", "energy_above_hull_meV_per_atom": 95, "magnetic_order": "antiferromagnetic"}, "notes_on_the_results": {"notes": ["The remaining notes are on the crystal's structure and ground state.", "Against the structure on which the magnetic orders were first compared, the lowest one's relaxation strains the crystal by up to 3.0% and shifts atoms by up to 0.09 Å."]}, "run_times": {"this_property": ["Our DFT code, r²SCAN+rVV10 single point with Bader charges (20 atoms, 96 k-points, spin-polarised): 48 s on 16 vCPUs (AMD EPYC)."]}}